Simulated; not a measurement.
{"formula": "Pd3AuP8", "space_group": "R-3", "property": "orbital make-up of the electronic states", "method": {"name": "r²SCAN, with Löwdin's projections of the states", "program": "our DFT code", "known_error": "In our tests on 61 crystals, our DFT code and VASP agreed within 0.05 eV on a centre and 1 point on a share nine times in ten, but another choice of orbitals often changes a share by 10 to 60% of itself, and typically moves a centre by 0.1 eV, or by 0.3 for an early metal's d and 0.7 for a metal's p."}, "notes": ["Our DFT code projects the states on free atoms' orbitals, made orthogonal by Löwdin's method, and our own script averages over energy, so counts and shares are approximate.", "A shell's centre is the mean energy of the middle 80% of its filled states, over all its element's atoms, and its marks are the means around their 10% and 90% points. Its count includes its share of the bonds, so a formally empty shell has one too.", "Energies are from the Fermi level, and states are counted down to −12 eV, or −17 for P 3p. A shell may have gaps between its marks, so its centre is a mean and needn't be a level. Weight in a distant band can pull a mark far out, and the centre too.", "Densities of states are of both spins, and are converged to about 5%, except beside narrow peaks and in dips. Those at the Fermi level are averaged over about 0.1 eV, so beside a steep edge they take in its tail.", "The rest of the states lies in shells that aren't named, such as most elements' outer s, or in no orbital, as between the atoms. Most metals' empty p shells aren't projected on, so their neighbours' counts and shares take in part of that weight.", "These states are calculated without spin–orbit coupling, which would split Au 5d."], "values": {"filled_shells": {"Pd 4d": {"electrons_per_atom": 8.9, "centre_eV": -4.98, "lower_mark_eV": -7.0, "upper_mark_eV": -3.4}, "Au 5d": {"electrons_per_atom": 9.2, "centre_eV": -6.53, "lower_mark_eV": -8.0, "upper_mark_eV": -4.7}, "P 3p": {"electrons_per_atom": 3.5, "centre_eV": -4.49, "lower_mark_eV": -8.8, "upper_mark_eV": -1.6}}, "states_at_the_fermi_level_per_eV_per_atom": 0.43, "mean_states_per_eV_per_atom_in_ranges_from_the_fermi_level": {"−1.5 to 0 eV": 0.19, "−0.3 to 0 eV": 0.27, "0 to 0.3 eV": 0.52, "0 to 1.5 eV": 0.46}, "shares_at_the_fermi_level_percent": {"P 3p": 51, "Pd 4d": 21, "Au 5d": 7, "the rest": 21}, "states_at_the_fermi_level_per_eV_per_atom_of_its_element": {"Pd 4d": 0.36, "Au 5d": 0.35, "P 3p": 0.33}}, "structure": {"cell": {"a": 8.189, "c": 10.062}, "sites": [["Pd", "9d", 0.5, 0, 0.5], ["Au", "3b", 0, 0, 0.5], ["P", "6c", 0, 0, 0.1089], ["P", "18f", 0.0205, 0.2657, 0.3671]], "relaxed_in": "r²SCAN", "starting_structure": "a guess, made by putting other elements into another crystal's structure, and relaxing or resizing it with learned potentials"}, "ground_state": {"method": "r²SCAN", "program": "our DFT code", "energy_above_hull_meV_per_atom": 93, "magnetic_order": "none"}, "notes_on_the_results": {"notes": ["Within 1.5 eV of the Fermi level the density of states, per eV and atom and averaged over about 0.1 eV, is highest (0.60) at the upper end of that range. Within 1.5 eV of the Fermi level it is lowest (0.003) at −0.55 eV."]}, "run_times": {"this_property": ["Our DFT code, r²SCAN single point with density of states (12 atoms, 6×6×6 k-mesh, 12×12×12 k-mesh for the density of states): 25 s on 16 vCPUs (AMD EPYC)."]}}